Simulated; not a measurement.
{"formula": "Co5PtS8", "space_group": "F-43m", "property": "orbital make-up of the electronic states", "method": {"name": "r²SCAN, with Löwdin's projections of the states", "program": "our DFT code", "known_error": "In our tests on 61 crystals, our DFT code and VASP agreed within 0.05 eV on a centre and 1 point on a share nine times in ten, but another choice of orbitals often changes a share by 10 to 60% of itself, and typically moves a centre by 0.1 eV, or by 0.3 for an early metal's d and 0.7 for a metal's p."}, "notes": ["Our DFT code projects the states on free atoms' orbitals, made orthogonal by Löwdin's method, and our own script averages over energy, so counts and shares are approximate.", "A shell's centre is the mean energy of the middle 80% of its filled states, over all its element's atoms, and its marks are the means around their 10% and 90% points. Its count includes its share of the bonds, so a formally empty shell has one too.", "Energies are from the Fermi level, and states are counted down to −12 eV, or −17 for S 3p. A shell may have gaps between its marks, so its centre is a mean and needn't be a level. Weight in a distant band can pull a mark far out, and the centre too.", "Densities of states are of both spins, and are converged to about 5%, except beside narrow peaks and in dips. Those at the Fermi level are averaged over about 0.1 eV, so beside a steep edge they take in its tail.", "The rest of the states lies in shells that aren't named, such as most elements' outer s, or in no orbital, as between the atoms. Most metals' empty p shells aren't projected on, so their neighbours' counts and shares take in part of that weight.", "These states are calculated without spin–orbit coupling, which would split Pt 5d.", "The remaining notes are on the crystal's structure and ground state.", "Without a U, r²SCAN can turn an insulating sulfide or selenide with moments into a metal, as r²SCAN did GaV₄S₈ in our tests, though most such metals had no gap in HSE06 either.", "r²SCAN can give a metal moments that are too large, or that the real one lacks, and can choose the wrong order."], "values": {"filled_shells": {"Co 3d": {"electrons_per_atom": 7.6, "centre_eV": -2.07, "lower_mark_eV": -4.7, "upper_mark_eV": -0.7}, "Pt 5d": {"electrons_per_atom": 8.6, "centre_eV": -3.48, "lower_mark_eV": -6.2, "upper_mark_eV": -0.9}, "S 3p": {"electrons_per_atom": 4.5, "centre_eV": -4.39, "lower_mark_eV": -6.8, "upper_mark_eV": -1.3}}, "states_at_the_fermi_level_per_eV_per_atom": 0.36, "mean_states_per_eV_per_atom_in_ranges_from_the_fermi_level": {"−1.5 to 0 eV": 1.12, "−0.3 to 0 eV": 0.61, "0 to 0.3 eV": 0.31, "0 to 1.5 eV": 0.35}, "shares_at_the_fermi_level_percent": {"S 3p": 39, "Co 3d": 38, "Pt 5d": 16, "the rest": 7}, "states_at_the_fermi_level_per_eV_per_atom_of_its_element": {"Co 3d": 0.38, "Pt 5d": 0.78, "S 3p": 0.24}}, "structure": {"cell": {"a": 9.466}, "sites": [["Co", "4a", 0, 0, 0], ["Co", "16e", 0.625, 0.625, 0.625], ["Pt", "4c", 0.25, 0.25, 0.25], ["S", "16e", 0.3897, 0.3897, 0.3897], ["S", "16e", 0.8641, 0.8641, 0.8641]], "relaxed_in": "r²SCAN", "starting_structure": "a guess, made by putting other elements into another crystal's structure, and relaxing or resizing it with learned potentials"}, "ground_state": {"method": "r²SCAN", "program": "our DFT code", "energy_above_hull_meV_per_atom": 51, "magnetic_order": "ferromagnetic"}, "notes_on_the_results": {"notes": ["Within 1.5 eV of the Fermi level the density of states, per eV and atom and averaged over about 0.1 eV, is highest (2.57) at −1.30 eV. It stays above half of that from −1.53 to −1.07 eV, which reaches beyond those 1.5 eV. Within 1.5 eV of the Fermi level it is lowest (0.18) at +1.05 eV."]}, "run_times": {"this_property": ["Our DFT code, r²SCAN single point with density of states (14 atoms, 7×7×7 k-mesh, 12×12×12 k-mesh for the density of states, spin-polarised): 44 s on 16 vCPUs (AMD EPYC)."]}}